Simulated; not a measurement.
{"formula": "Zr3Mn2Au", "space_group": "P4/mmm", "property": "magnetocrystalline anisotropy and orbital moments", "method": {"name": "r²SCAN with spin–orbit coupling, in the projected form, by second variation, summed by tetrahedra", "program": "dft", "known_error": "On 20 ferromagnetic metals in our tests, given their measured structures and orders, it had the measured easy direction for 16 and the anisotropy constant within a factor of two for 10, but another order can reverse its sign. r²SCAN has no unique form for spins that can tilt. On 60 random magnets with small cells, in the DFT code but with smearing, older PAW data and coarser k-meshes, the spin–orbit part in its multicollinear form, which we trust less, differed from the projected form's by a median of 21%, and had the other sign for 6. In the projected form, second variation came within 10% of self-consistent runs for 56 of the 58 of those that had both."}, "notes": ["The anisotropy field is 2K/M, the magnetic hardness is √(K/μ₀M²), and the bound on the energy product is for a coercivity as large as that field.", "With so heavy an element, second variation can be a third off a self-consistent result.", "The anisotropy is for 0 K, and includes the dipolar energy. We haven't tested the orbital moments against measurements.", "An element's sites are numbered as they come in the structure.", "The remaining notes are on the crystal's structure and ground state.", "r²SCAN can give a metal moments that are too large, or that the real one lacks, and can choose the wrong order.", "r²SCAN's large moments on Mn made several metals' volumes over 5% too large in our tests."], "caution": "The crystal's structure or ground state is in some doubt; see the notes after the results.", "values": {"anisotropy_constant_MJ_per_m3": 0.55, "anisotropy_energy_meV_per_magnetic_atom": 0.2, "easy_axis": "c", "direction_is_clear_of_the_k_point_error": true, "anisotropy_field_T": 2.9, "magnetic_hardness_parameter": 1.73, "bound_on_the_energy_product_kJ_per_m3": 46, "spin_magnetisation_T": 0.48, "orbital_moments_μB": {"spins along c": {"Zr1": -0.032, "Zr2": -0.02, "Mn": -0.005}, "spins along a": {"Zr1": -0.018, "Zr2": -0.009, "Mn": 0.0}}}, "structure": {"cell": {"a": 3.145, "c": 11.689}, "sites": [["Zr", "1a", 0, 0, 0], ["Zr", "2g", 0, 0, 0.328], ["Mn", "2h", 0.5, 0.5, 0.1654], ["Au", "1d", 0.5, 0.5, 0.5]], "relaxed_in": "r²SCAN", "starting_structure": "a guess, made by putting other elements into a known structure and scaling its cell"}, "ground_state": {"method": "r²SCAN", "program": "dft", "energy_above_hull_meV_per_atom": 96, "magnetic_order": "ferrimagnetic"}, "notes_on_the_results": {"notes": ["Spin–orbit coupling is added to the collinear state by second variation. In r²SCAN the spin moments within atomic spheres are Zr1 −0.66, Zr2 −0.52, Mn 3.73 μB. The magnetic atoms are taken to be those of Mn.", "The easy axis is c. Spins at right angles to it, along a, cost 0.200 meV per magnetic atom more, so K = 0.55 MJ/m³, to within about 0.11 from the k-points and how they are summed.", "In meV per magnetic atom, the energy along a less that along c is made of +0.286 from spin–orbit coupling in second variation with smearing, +0.006 from removing the smearing and −0.092 from the dipolar fields between the atoms (without a sample's shape). Half the change in each element's spin–orbit energy is Zr +0.405, Mn −0.024, Au −0.101. That splits what two elements cause together equally between them, and would add up to the first part if second order were exact.", "Orbital moments are means over a site's atoms, projected on orthogonalised (Löwdin) atomic orbitals, in second variation, and positive where parallel to the atom's spin.", "The dipolar part is summed over the spin density of the run without spin–orbit coupling. It leaves out each atom's field on itself, taking an atom to be all the points that lie nearest to it.", "In its projected form, r²SCAN sees the spin density only along the direction that is being tested, so a tilt of the spins away from that direction has no exchange field.", "The finest k-mesh has 11,664 points. The directions' energies are summed on it by tetrahedra, which have no smearing but converge more slowly with the k-mesh. The density, the spin and orbital moments and the elements' shares have a Gaussian smearing of 0.1 eV. The PAW data and the cutoff, of 528 eV, are the defaults of the DFT code.", "The remaining notes are on the crystal's structure and ground state.", "The crystal's relaxation moved far from the starting structure."]}, "run_times": {"this_property": ["r²SCAN single point (6 atoms, 432 k-points, spin-polarised): 13 s on 4 vCPUs (Intel Xeon).", "NumPy and SciPy, dipolar sum over the spin density: 2 s on 4 vCPUs (Intel Xeon).", "r²SCAN single point with force-theorem magnetic anisotropy, continued from the converged state, 2 runs (6 atoms, 432 k-points, spin-polarised): 99 s (3,456-point k-mesh for the non-self-consistent bands) and 3.6 min (11,664-point k-mesh for the non-self-consistent bands) on 4 vCPUs (Intel Xeon).", "Together these used 22 vCPU-minutes."]}}